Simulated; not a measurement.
{"formula": "Sr3MgRu2O9", "space_group": "P2_1/c", "property": "Bader charges", "method": {"name": "r²SCAN, with Bader's analysis of the density", "program": "our DFT code", "known_error": "In our tests on over 100 crystals, our DFT code's and VASP's mean charges of an element differed by 0.01 e in the median, and by about 0.3 e at most, in perchlorates, where our DFT code's match a calculation with all the electrons."}, "notes": ["A Bader charge is not an oxidation state: in a salt it's usually smaller, and in an alloy it also counts how the atoms share the space.", "Our own script averages the atoms' charges, and gives any maximum of the density on a bond between two like atoms of a non-metal or metalloid to those atoms.", "The remaining notes are on the crystal's structure and ground state.", "r²SCAN can choose the wrong magnetic order, or give one to a crystal that really has none."], "caution": "The crystal's structure or ground state is in some doubt; see the notes after the results.", "structure": {"cell": {"a": 13.658, "b": 5.549, "c": 9.631, "beta": 90.33}, "sites": [["Sr", "4e", 0.0821, 0.0079, 0.666], ["Sr", "4e", 0.2496, 0.508, 0.5002], ["Sr", "4e", 0.4192, 0.0089, 0.3326], ["Mg", "2a", 0, 0, 0], ["Mg", "2b", 0.5, 0, 0], ["Ru", "4e", 0.1646, 0.4997, 0.8334], ["Ru", "4e", 0.3354, 0.5005, 0.1668], ["O", "4e", 0.0726, 0.0016, 0.1855], ["O", "4e", 0.0903, 0.7305, 0.9324], ["O", "4e", 0.0983, 0.245, 0.9241], ["O", "4e", 0.2373, 0.7358, 0.2377], ["O", "4e", 0.2464, 0.2368, 0.2289], ["O", "4e", 0.2659, 0.5023, 0.9834], ["O", "4e", 0.3992, 0.4979, 0.3419], ["O", "4e", 0.416, 0.744, 0.6046], ["O", "4e", 0.4244, 0.2303, 0.596]], "relaxed_in": "r²SCAN", "starting_structure": "a guess, made by putting other elements into another crystal's structure, and relaxing or resizing it with learned potentials"}, "values": {"mean_charges_e": {"Sr": 1.64, "Mg": 1.77, "Ru": 2.11, "O": -1.21}, "mean_basin_volumes_Å3": {"Sr": 15.6, "Mg": 4.4, "Ru": 9.5, "O": 12.5}}, "ground_state": {"method": "r²SCAN", "program": "our DFT code", "energy_above_hull_meV_per_atom": 0, "magnetic_order": "antiferromagnetic"}, "notes_on_the_results": {"notes": ["The remaining notes are on the crystal's structure and ground state.", "Without a U, the gap in r²SCAN of a compound with moments on an open d shell can be several times too narrow.", "The ground state leaves out spin–orbit coupling, which is strong on Ru, and can change or remove the moments, and with them the order and any gap."]}, "run_times": {"this_property": ["Our DFT code, r²SCAN single point with Bader charges (60 atoms, 60 k-points, spin-polarised): 3.6 min on 16 vCPUs (AMD EPYC)."]}}